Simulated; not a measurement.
{"material": "I4/mmm Rb₂HgO₂(001) on F-43m InSb(100)", "family": "junctions of semiconductors and insulators", "design": {"substrate": "InSb", "film": "Rb2HgO2", "fit": 1}, "method": "One abrupt interface between two stoichiometric slabs in vacuum, at 0 K, with the film strained to the substrate. Indices are on the axes of each space group's standard setting. Each crystal was relaxed beforehand in r²SCAN+rVV10 in VASP. The learned potential PET-MAD ranked its faces and endings, and with D3 chose the arrangement, and but for magnetic metals and some other magnets set the film's thinning and inner displacements and each slab's far face, which DFT holds as they are. r²SCAN+rVV10 in our DFT code (PAW, 480 eV, dipole correction) relaxed up to 6 Å on each side of the interface, and the same atoms of each slab alone, for up to three pairs of endings. The values are those of the pair with the highest work of separation less the cost of its two cuts, which is the potential's less what the bare slabs gain in DFT. Band edges are those of the unstrained bulk crystals in HSE06, plus any spin–orbit shift from r²SCAN in VASP, lined up by the atoms' potentials in each slab's middle, and followed to the interface along any field there.", "check_against_measurements": {"summary": "The valence offsets were compared with published measurements on 103 pairs, whatever face was measured, and the conduction offsets on 40, many of them derived from measured gaps. They were 0.91 and 0.93 eV off (root mean square). Half of the valence offsets were within 0.38 eV, but 19 missed by over 1 eV, and the worst by 3.9 eV. Sorted afterwards, those with a face that is said to be made neutral by a partly filled plane, or with a warning of a field, did no better than predicting no change, and those with a gap of over 6 eV were about 1.2 eV off. The work and the dipole are unchecked. About a fifth of the library was added after this comparison: most of its magnets, ordered alloys and semimetals, every crystal of over 24 atoms, and those with Pr, Nd or a noble gas.", "properties": {"valence offset": {"bar": "missed, with a mean error in a change of 0.92 eV, against a bar of 0.35 and 1.76 for predicting no change", "least_change_taken_as_resolved": "0.95 eV"}, "conduction offset": {"bar": "missed, with a mean error in a change of 0.70 eV, against a bar of 0.35 and 1.42 for predicting no change", "least_change_taken_as_resolved": "0.95 eV"}}}, "known_limit": "Our DFT code often warns that a k-mesh, which is shifted off Γ, lacks the crystal's symmetry. For 107 bulk crystals with that warning, the HSE06 gaps were within 0.1 eV of VASP's. Its effect on the slabs is untested.", "warnings": ["Nothing tests how far the two crystals would react in time, or whether this interface could be grown. Other faces, endings or oxygen contents can give very different values."], "caution": "Some of these results are doubtful; see the notes after them.", "substrate": {"formula": "InSb", "space_group": "F-43m", "lattice_lengths_A": [6.528, 6.528, 6.528], "face": "(100)", "cells_in_the_ending": 2, "outer_planes_before_relaxing": "In, Sb₂ at 1.6 Å", "on_the_relaxed_bare_face": "each element's outermost atom lies at a depth of 0.0 Å for In and 0.1 Å for Sb", "hse06_gap_eV": 0.09, "r2scan_rvv10_gap_without_spin_orbit_coupling_eV": 0.09, "spin_orbit_coupling_included": true, "bare_ionisation_energy_eV": 4.43, "bare_electron_affinity_eV": 4.34}, "film": {"formula": "Rb2HgO2", "space_group": "I4/mmm", "lattice_lengths_A": [4.087, 4.087, 14.263], "face": "(001)", "cells_in_the_ending": 1, "outer_planes_before_relaxing": "Rb, O at 0.4 Å, Hg at 2.4 Å", "on_the_relaxed_bare_face": "each element's outermost atom lies at a depth of 0.0 Å for Rb, 0.4 Å for O and 2.4 Å for Hg", "note": "The lattice lengths are the unstrained crystal's, and the bare levels the strained film's.", "hse06_gap_eV": 3.39, "r2scan_rvv10_gap_without_spin_orbit_coupling_eV": 2.46, "spin_orbit_coupling_included": true, "bare_ionisation_energy_eV": 3.76, "bare_electron_affinity_eV": 0.37}, "fit": "5 cells of Rb₂HgO₂(001) on 4 of InSb(100), with [120] along [01-1], in 85.2 Å² and 131 atoms; the film is strained by +1.0% and +1.0% in the plane and −0.4% along its normal", "values": {"valence_offset_eV": -0.05, "conduction_offset_eV": 3.26, "work_of_separation_J_per_m2": 0.19, "shortest_distance_across_A": 3.82, "interface_dipole_eV": -0.71, "alignment": "between types I and II, as the two valence edges are nearly level"}, "standard_errors": {"valence_offset_eV": 0.2, "conduction_offset_eV": 0.2, "interface_dipole_eV": 0.2}, "definitions": {"valence_offset_eV": "The film's valence edge less the substrate's.", "conduction_offset_eV": "The film's conduction edge less the substrate's.", "work_of_separation_J_per_m2": "The energy to part the interface into two relaxed slabs, with the film still strained.", "shortest_distance_across_A": "The shortest distance between an atom of the substrate and one of the film.", "interface_dipole_eV": "How far joining raises the film's levels against the substrate's, from where a common vacuum level puts them.", "standard_errors": "Rough allowances for tied endings, a field in a slab, charge in r²SCAN's bands or a semimetal's gap on the k-mesh. They aren't statistical, and leave out the method's own error."}, "search": ["the learned potential PET-MAD, with D3's dispersion, relaxed 32 placings of 2 pairs of endings, and has a work of separation of 0.27 J/m² for this one", "InSb(100) is made neutral by a partly filled outer plane, and ends, before relaxing and in 2 cells of its face, in In, Sb₂ at 1.6 Å", "Rb₂HgO₂ ends, before relaxing and in one cell of its face, in Rb, O at 0.4 Å, Hg at 2.4 Å"], "other_endings": ["in the same DFT with InSb ending in Sb, In₂ at 1.6 Å, which ranks 0.29 J/m² behind: valence offset −0.04 eV, conduction offset +3.27 eV, dipole −1.55 eV and work of separation 0.18 J/m², with a bare ionisation energy of 5.28 eV for InSb and O–Sb nearest across (its joined cell's furthest atom, of Sb, moved 0.90 Å; less sure, for charge in r²SCAN's own bands)"], "bonding": "shortest distance across 3.82 Å (Rb–Sb, the film's atom first); contacts within 1.17 times their covalent radii and 0.7 Å of both atoms' shortest: Rb–Sb 5.9 per nm² at 3.82–4.18 Å, Rb–In 4.7 per nm² at 3.90–4.08 Å", "structure": {"cell_A": [[0.0, 9.231, 0.0], [-9.231, 0.0, 0.0], [0.0, 0.0, 56.0]], "symbols": "In Sb Sb In In Sb Sb In In Sb Sb In In Sb Sb In In Sb Sb In In Sb Sb In In Sb Sb In In Sb Sb In In Sb Sb In In Sb Sb In In Sb Sb In In Sb Sb In In Sb Sb In In Sb Sb In Rb O Hg O Rb Rb O Hg O Rb Rb O Hg O Rb Rb O Hg O Rb Rb O Hg O Rb Rb O Hg O Rb Rb O Hg O Rb Rb O Hg O Rb Rb O Hg O Rb Rb O Hg O Rb Rb O Hg O Rb Rb O Hg O Rb Rb O Hg O Rb Rb O Hg O Rb Rb O Hg O Rb", "substrate_atoms": 56, "positions_from_the_learned_potential_A": [[-2.29, 6.9, 6.87], [-0.36, 2.31, 6.85], [-8.83, 6.92, 6.85], [-9.23, 9.23, 8.54], [-9.23, 4.61, 8.54], [-6.92, 4.6, 10.2], [-2.3, 4.63, 10.2], [-2.31, 6.92, 11.81], [-2.31, 2.31, 11.81], [-9.23, 2.31, 13.45], [-9.23, 6.92, 13.45], [-0.0, 0.0, 15.08], [0.0, 4.62, 15.08], [-6.92, 4.62, 16.71], [-2.31, 4.62, 16.71], [-6.92, 2.31, 18.34], [-2.31, 2.31, 18.34], [-0.0, 2.31, 19.97], [0.0, 6.92, 19.97], [-0.0, 0.0, 21.6], [0.0, 4.62, 21.6], [-6.95, 4.6, 23.23], [-2.29, 4.63, 23.23], [-6.94, 2.3, 24.88], [-6.93, 6.9, 24.87], [-0.02, 1.92, 26.58], [-9.22, 7.31, 26.58], [-0.03, 4.62, 26.49], [-6.9, 2.29, 6.87], [-4.98, 6.92, 6.85], [-4.21, 2.31, 6.85], [-4.61, 4.61, 8.54], [-4.61, 9.23, 8.54], [-2.3, 9.22, 10.2], [-6.92, 0.01, 10.2], [-6.92, 2.31, 11.81], [-6.92, 6.92, 11.81], [-4.62, 6.92, 13.45], [-4.62, 2.31, 13.45], [-4.62, 4.62, 15.08], [-4.62, 0.0, 15.08], [-2.31, 0.0, 16.71], [-6.92, 0.0, 16.71], [-2.31, 6.92, 18.34], [-6.92, 6.92, 18.34], [-4.62, 6.92, 19.97], [-4.62, 2.31, 19.97], [-4.62, 4.62, 21.6], [-4.62, 0.0, 21.6], [-2.33, 0.0, 23.24], [-6.9, 9.22, 23.24], [-2.31, 6.93, 24.89], [-2.32, 2.33, 24.86], [-4.63, 6.56, 26.6], [-4.62, 2.7, 26.58], [-4.63, 0.02, 26.42], [-8.01, 2.67, 49.15], [-1.54, 3.59, 48.7], [-1.55, 3.59, 46.73], [-5.24, 1.75, 44.76], [-8.01, 2.67, 44.37], [-1.55, 3.59, 42.01], [-8.01, 2.67, 41.63], [-8.01, 2.67, 39.64], [-8.01, 2.67, 37.66], [-1.55, 3.59, 37.27], [-8.01, 2.67, 34.91], [-1.55, 3.59, 34.53], [-1.55, 3.6, 32.56], [-5.2, 1.73, 30.61], [-7.95, 2.66, 30.09], [-4.31, 4.52, 49.15], [-7.08, 5.44, 48.7], [-7.09, 5.44, 46.73], [-1.55, 3.59, 44.76], [-4.32, 4.52, 44.37], [-7.08, 5.44, 42.01], [-4.32, 4.51, 41.63], [-4.32, 4.52, 39.64], [-4.32, 4.52, 37.66], [-7.08, 5.44, 37.27], [-4.32, 4.52, 34.91], [-7.09, 5.43, 34.55], [-7.08, 5.44, 32.57], [-1.53, 3.61, 30.6], [-4.31, 4.54, 30.03], [-6.16, 8.21, 49.15], [-8.93, 9.13, 48.7], [-8.93, 9.13, 46.73], [-3.39, 7.28, 44.76], [-6.16, 8.21, 44.37], [-8.93, 9.13, 42.01], [-6.16, 8.21, 41.63], [-6.16, 8.21, 39.64], [-6.16, 8.21, 37.66], [-8.93, 9.13, 37.27], [-6.16, 8.21, 34.91], [-8.94, 9.13, 34.57], [-8.93, 9.15, 32.6], [-3.4, 7.33, 30.62], [-6.19, 8.17, 30.04], [-2.47, 0.82, 49.15], [-5.24, 1.75, 48.7], [-5.24, 1.75, 46.73], [-8.93, 9.13, 44.76], [-2.47, 0.82, 44.37], [-5.24, 1.75, 42.01], [-2.47, 0.82, 41.63], [-2.47, 0.82, 39.64], [-2.47, 0.82, 37.66], [-5.24, 1.75, 37.27], [-2.47, 0.82, 34.91], [-5.24, 1.74, 34.54], [-5.22, 1.73, 32.56], [-8.91, 9.16, 30.64], [-2.42, 0.88, 29.97], [-0.62, 6.36, 49.15], [-3.39, 7.29, 48.7], [-3.39, 7.29, 46.73], [-7.09, 5.44, 44.76], [-0.62, 6.36, 44.37], [-3.39, 7.29, 42.01], [-0.62, 6.36, 41.63], [-0.62, 6.36, 39.64], [-0.62, 6.36, 37.66], [-3.39, 7.29, 37.27], [-0.62, 6.36, 34.91], [-3.4, 7.28, 34.54], [-3.41, 7.31, 32.57], [-7.07, 5.44, 30.62], [-0.64, 6.41, 30.18]], "relaxed_positions_A": [[-2.29, 6.9, 6.87], [-0.36, 2.31, 6.85], [-8.83, 6.92, 6.85], [-9.23, 9.23, 8.54], [-9.23, 4.61, 8.54], [-6.92, 4.6, 10.2], [-2.3, 4.63, 10.2], [-2.31, 6.92, 11.81], [-2.31, 2.31, 11.81], [-9.23, 2.31, 13.45], [-9.23, 6.92, 13.45], [0.0, 0.0, 15.08], [0.0, 4.62, 15.08], [-6.92, 4.62, 16.71], [-2.31, 4.62, 16.71], [-6.92, 2.31, 18.34], [-2.31, 2.31, 18.34], [0.0, 2.31, 19.97], [0.0, 6.92, 19.97], [0.0, 0.0, 21.6], [0.0, 4.62, 21.6], [-6.94, 4.61, 23.24], [-2.3, 4.63, 23.24], [-6.93, 2.31, 24.9], [-6.92, 6.91, 24.91], [-0.02, 1.87, 26.62], [-9.23, 7.33, 26.64], [-0.02, 4.6, 26.86], [-6.9, 2.29, 6.87], [-4.98, 6.92, 6.85], [-4.21, 2.31, 6.85], [-4.61, 4.61, 8.54], [-4.61, 9.23, 8.54], [-2.3, 9.22, 10.2], [-6.92, 0.01, 10.2], [-6.92, 2.31, 11.81], [-6.92, 6.92, 11.81], [-4.62, 6.92, 13.45], [-4.62, 2.31, 13.45], [-4.62, 4.62, 15.08], [-4.62, 0.0, 15.08], [-2.31, 0.0, 16.71], [-6.92, 0.0, 16.71], [-2.31, 6.92, 18.34], [-6.92, 6.92, 18.34], [-4.62, 6.92, 19.97], [-4.62, 2.31, 19.97], [-4.62, 4.62, 21.6], [-4.62, 0.0, 21.6], [-2.32, 0.0, 23.24], [-6.91, 9.22, 23.24], [-2.31, 6.93, 24.91], [-2.32, 2.32, 24.89], [-4.62, 6.53, 26.65], [-4.62, 2.74, 26.63], [-4.61, 0.02, 26.78], [-8.0, 2.68, 49.11], [-1.54, 3.6, 48.66], [-1.54, 3.6, 46.69], [-5.24, 1.75, 44.72], [-8.01, 2.67, 44.33], [-1.54, 3.6, 41.97], [-8.01, 2.67, 41.58], [-8.01, 2.67, 39.6], [-8.01, 2.67, 37.62], [-1.54, 3.6, 37.23], [-8.01, 2.67, 34.87], [-1.54, 3.59, 34.44], [-1.52, 3.61, 32.48], [-5.18, 1.71, 30.52], [-7.94, 2.63, 30.19], [-4.31, 4.52, 49.11], [-7.08, 5.44, 48.66], [-7.08, 5.44, 46.69], [-1.54, 3.6, 44.72], [-4.31, 4.52, 44.33], [-7.08, 5.44, 41.97], [-4.31, 4.52, 41.58], [-4.31, 4.52, 39.6], [-4.31, 4.52, 37.62], [-7.08, 5.44, 37.23], [-4.31, 4.52, 34.87], [-7.08, 5.44, 34.48], [-7.09, 5.42, 32.51], [-1.51, 3.63, 30.5], [-4.31, 4.53, 30.12], [-6.16, 8.21, 49.11], [-8.93, 9.14, 48.66], [-8.93, 9.14, 46.69], [-3.39, 7.29, 44.72], [-6.16, 8.21, 44.33], [-8.93, 9.14, 41.97], [-6.16, 8.21, 41.58], [-6.16, 8.21, 39.6], [-6.16, 8.21, 37.62], [-8.93, 9.14, 37.23], [-6.16, 8.21, 34.87], [-8.93, 9.14, 34.53], [-8.92, 9.16, 32.57], [-3.42, 7.34, 30.55], [-6.21, 8.15, 30.16], [-2.47, 0.83, 49.11], [-5.23, 1.75, 48.66], [-5.24, 1.75, 46.69], [-8.93, 9.14, 44.72], [-2.47, 0.83, 44.33], [-5.24, 1.75, 41.97], [-2.47, 0.83, 41.58], [-2.47, 0.83, 39.6], [-2.47, 0.83, 37.62], [-5.24, 1.75, 37.23], [-2.47, 0.83, 34.87], [-5.24, 1.75, 34.46], [-5.2, 1.72, 32.49], [-8.92, 9.16, 30.61], [-2.39, 0.87, 30.08], [-0.62, 6.37, 49.11], [-3.39, 7.29, 48.66], [-3.39, 7.29, 46.69], [-7.08, 5.44, 44.72], [-0.62, 6.37, 44.33], [-3.39, 7.29, 41.97], [-0.62, 6.37, 41.58], [-0.62, 6.37, 39.6], [-0.62, 6.37, 37.62], [-3.39, 7.29, 37.23], [-0.62, 6.37, 34.87], [-3.4, 7.29, 34.48], [-3.42, 7.33, 32.52], [-7.1, 5.42, 30.55], [-0.65, 6.44, 30.3]], "largest_force_eV_per_A": 0.047}, "notes_on_the_results": {"warnings": ["InSb's bare levels, and so the dipole, are those of its partly filled plane, and may be far from a real surface's. So may the line-up, where the crystals hardly bond.", "r²SCAN inverts InSb's bands, at least with spin–orbit coupling, so its shifts are those of its p and s levels at Γ, which were told apart once beforehand. Its edges are less sure for that.", "In r²SCAN's narrower gaps the two crystals' bands overlap, so charge that passes between them may make the offsets too small.", "The joined cell has rearranged, moving an atom of In in InSb by 1.4 Å, and another search could end elsewhere.", "Alone, the slab of InSb has rearranged, moving an atom of In by 1.4 Å, much as in the joined cell. Its bare levels are that slab's, and the work is measured against it."]}, "run_times": ["structure search with the learned potential PET-MAD and D3 (131 atoms): 216 s on 16 vCPUs (AMD EPYC).", "r²SCAN+rVV10 potentials and edges of a bulk crystal in our DFT code, 2 runs (2 to 5 atoms): 5 s each on 16 vCPUs (AMD EPYC).", "HSE06 band edges of a bulk crystal in our DFT code, 2 runs (2 to 5 atoms): 6 to 8 s each on 16 vCPUs (AMD EPYC).", "r²SCAN+rVV10 relaxation of a slab in our DFT code, 5 runs (56 to 131 atoms): 51 to 645 s each on 16 vCPUs (AMD EPYC, Intel Xeon).", "r²SCAN+rVV10 single point of a slab in our DFT code, 5 runs (56 to 131 atoms): 18 to 238 s each on 16 vCPUs (AMD EPYC, Intel Xeon)."]}